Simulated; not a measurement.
{"series": "Thermal ALD from Ru(PhEt)(chd) and H2", "what_changes": "the film or its face", "about": "These values are gathered from the members' own records, and the series may have further members that aren't given here. A pair of members is compared in the methods that have both. The methods disagree on it if two put it in opposite orders, each by more than any stated margin, and it's otherwise too close to tell if one is within that margin. Signs are counted likewise. A percentage is null where the mean size is within the margin. Agreement between methods doesn't show that they're right.", "quantities": [{"quantity": "the lowest temperature at which the precursor by itself goes on depositing its metal, or a carbide, nitride, oxide or phosphide of it, in K", "methods_and_checks": ["Our own mean-field simulations of thermal ALD on one face of the film, every 25 °C from 50 to 650 °C, with rate constants from plane-wave DFT: rev-vdW-DF2's structures and vibrations, and each functional's single points. Doses are 10 Pa of the precursor for 2 s and 100 Pa of each co-reactant for 10 s. optB88-vdW is close kin to rev-vdW-DF2, and RPBE has no dispersion, which can give a molecule a false barrier to landing. The model has only the film's own surface and buries free carbon only where a quantity says so, so it can miss the decomposition that ends a real window. It assumes that by-products never return, so that an uphill cycle can run, that a dose of Si or B limits itself, and that just one layer of a compound film can react in a cycle, and mixes freely. It also assumes that H and a co-reactant's own species don't crowd the precursor's, though in DFT's layers they do. Many windows rest on that, so a note gives rev-vdW-DF2's value with shared crowding where it differs. Each cycle has its own list of steps, whose choice can change a carbon-bearing precursor's growth hundreds of times, and decide whether there is any. A full layer can jam, since a step's products need their whole size in it, which can give a false lack of growth. Growth can be very sensitive to those sizes: making one residue 7% smaller cut one cycle's a hundredfold, and giving fragments that differ only in H their own sizes, in place of one, moved some onsets by over 200 K, in several functionals alike. Growth counts as the film's where it's near its composition, the precursor doesn't go on depositing with its residues, and no one foreign solid stays favoured, with over one atom a nm² of its foreign elements on the face, through all the doses (in unlimited growth, the precursor's) of the last cycle, or of most of the last ones where they swing. One usually is after some dose, so a real film may be impure. Growth doesn't count as self-limited where a longer dose of the precursor, or of a co-reactant with Al or Zn, was found to raise the deposit steeply, to several layers. All four functionals put every checked deposition from a halide, a carbonyl or RuO4 too far uphill, by about half of its enthalpy's mean size, so a lack of growth, or etching, may be false even where they agree. This model missed our pass mark against published processes (70% of each outcome right, and temperatures within 50 K, better than guessing their median and 75% in order). So did an earlier version, whose cases guided its changes. It ran at its own doses, on flat faces, and is fitted to no case, but wasn't built blind to any. Growth counted, self-limited or not, at any temperature that the paper tried, unless one foreign solid stayed favoured. The figures are rev-vdW-DF2's. Its new cases are too few for a pass. Of 6 processes that grew the metal, it grew it in 3, but all of those are just old cases with one more dose. In 6 that grew an oxide or a nitride, it grew no metal, but nothing else either. For 7 precursors, its temperatures of decomposition were a mean 219 K from the published ones (42% of the absolute temperature; +162 K with its sign), or 120 K (23%; +40 K) if their carbon can become graphite, against 85 K for guessing their median. Many of the published ones are only upper bounds, and one is disputed. On the old cases, which are no test of the changes, it grew the metal in 19 of the 24 that did (RPBE in 4, and rev-vdW-DF2 in 2 if every adsorbate crowds every other), and wrongly in 3 of the 11 that didn't. It was off by 78 K (16%; +58 K) in 18 lowest reported temperatures of growth, against 47 K for guessing, and by 267 K (50%; +255 K) in 8 of decomposition, or 126 K (24%; +37 K) with graphite, against 86 K. Temperatures outside 50 to 650 °C count as those ends, and without graphite 9 of the 15 precursors didn't decompose below 650 °C. Most of the processes that grew the metal burn the ligands of Ru, Rh or Ir, and none confirms the model's growth from a chloride, or of a silicide or an aluminide. The model also missed our pass mark on published processes for Co, Cu, Ni, Pt, W and four nitrides, with no silicide or aluminide among them. They were listed beforehand, but the model was then changed after runs on closely related cycles, and a few weren't calculated. In rev-vdW-DF2 it grew the metal in 13 of 15 that did (7 if every adsorbate crowds every other, and 4 in RPBE), though two of those were only a Cu precursor's own decomposition. The count stayed at 13 until more of nitrogen's steps were added, which made it 14, but that came after these results had been seen, so the gain is no test. It grew the metal in just 2 of 12 more that had been set aside as poorer tests. It grew a conducting nitride in 2 of 10 that did, and only from 450 °C. Of 28 that gave an oxide, another nitride or nothing, it wrongly grew the conductor in 11 (4 with that crowding), and nothing in 14. With O₂ or O₃ as the only co-reactant, all 12 processes of Co, Cu, Ni and W really gave oxides, but it gave the metal in 7. It was off by a mean 122 K (23% of the absolute temperature; +89 K with its sign) in 11 lowest reported temperatures of growth, most of all on the nitrides, against 79 K for guessing their median. In 11 temperatures of decomposition, many only bounds and none on Cu or Ni, it was off by 264 K (51%; +264 K), or 135 K (26%; +84 K) with graphite, against 66 K. Those figures count as 650 °C the 2 that didn't grow below that, and the 7 that didn't decompose (1 with graphite)."], "members": [{"member": "Ru(0001)", "note": "No temperature can be given in rev-vdW-DF2, r²SCAN+rVV10 and RPBE. The precursor's carbon has no sink in the model's main runs, so any that stays shuts the face, and limits the growth by assumption. A lack of deposition by the precursor alone, or a window's upper end, is therefore no sign that it's stable. In the other limit, if its carbon can also become graphite with no barrier, which may be too easy, the precursor alone first goes on depositing at 225 °C in rev-vdW-DF2. Only bare C atoms and chains become graphite, so any other fragments can jam the face, and delay that by over 100 K.", "optB88-vdW": 773.0}, {"member": "Ru(10-11)", "note": "No temperature can be given in rev-vdW-DF2, r²SCAN+rVV10, optB88-vdW and RPBE. The precursor's carbon has no sink in the model's main runs, so any that stays shuts the face, and limits the growth by assumption. A lack of deposition by the precursor alone, or a window's upper end, is therefore no sign that it's stable. In the other limit, if its carbon can also become graphite with no barrier, which may be too easy, the precursor alone first goes on depositing at 350 °C in rev-vdW-DF2. Only bare C atoms and chains become graphite, so any other fragments can jam the face, and delay that by over 100 K."}, {"member": "Ru(10-15)", "note": "No temperature can be given in rev-vdW-DF2. At 200 °C in r²SCAN+rVV10 the deposit rises in step with the precursor's dose, though the precursor alone deposits almost nothing. That run has only the shared steps, and may crowd the precursor's own O, N or Si differently, so either result may be false. In the model all sites are alike, and each fragment and top has the best place that was found, so on this face every site can act as the step's edge, and the terraces have no paths of their own. As the precursor lands, a ligand already lets go of much of its hold on the metal, so its binding includes that, and its first barriers aren't those of the whole molecule. Whether a search finds such a form is partly chance, and can make similar precursors' binding differ by over 2 eV. The precursor's carbon has no sink in the model's main runs, so any that stays shuts the face, and limits the growth by assumption. A lack of deposition by the precursor alone, or a window's upper end, is therefore no sign that it's stable. In the other limit, if its carbon can also become graphite with no barrier, which may be too easy, the precursor alone first goes on depositing at 275 °C in rev-vdW-DF2. Only bare C atoms and chains become graphite, so any other fragments can jam the face, and delay that by over 100 K.", "optB88-vdW": 423.0, "RPBE": 473.0}]}, {"quantity": "the lowest temperature at which one dose of the precursor by itself leaves a C atom a nm² in broken ligands, in K", "methods_and_checks": ["Our own mean-field simulations of thermal ALD on one face of the film, every 25 °C from 50 to 650 °C, with rate constants from plane-wave DFT: rev-vdW-DF2's structures and vibrations, and each functional's single points. Doses are 10 Pa of the precursor for 2 s and 100 Pa of each co-reactant for 10 s. optB88-vdW is close kin to rev-vdW-DF2, and RPBE has no dispersion, which can give a molecule a false barrier to landing. The model has only the film's own surface and buries free carbon only where a quantity says so, so it can miss the decomposition that ends a real window. It assumes that by-products never return, so that an uphill cycle can run, that a dose of Si or B limits itself, and that just one layer of a compound film can react in a cycle, and mixes freely. It also assumes that H and a co-reactant's own species don't crowd the precursor's, though in DFT's layers they do. Many windows rest on that, so a note gives rev-vdW-DF2's value with shared crowding where it differs. Each cycle has its own list of steps, whose choice can change a carbon-bearing precursor's growth hundreds of times, and decide whether there is any. A full layer can jam, since a step's products need their whole size in it, which can give a false lack of growth. Growth can be very sensitive to those sizes: making one residue 7% smaller cut one cycle's a hundredfold, and giving fragments that differ only in H their own sizes, in place of one, moved some onsets by over 200 K, in several functionals alike. Growth counts as the film's where it's near its composition, the precursor doesn't go on depositing with its residues, and no one foreign solid stays favoured, with over one atom a nm² of its foreign elements on the face, through all the doses (in unlimited growth, the precursor's) of the last cycle, or of most of the last ones where they swing. One usually is after some dose, so a real film may be impure. Growth doesn't count as self-limited where a longer dose of the precursor, or of a co-reactant with Al or Zn, was found to raise the deposit steeply, to several layers. All four functionals put every checked deposition from a halide, a carbonyl or RuO4 too far uphill, by about half of its enthalpy's mean size, so a lack of growth, or etching, may be false even where they agree. This model missed our pass mark against published processes (70% of each outcome right, and temperatures within 50 K, better than guessing their median and 75% in order). So did an earlier version, whose cases guided its changes. It ran at its own doses, on flat faces, and is fitted to no case, but wasn't built blind to any. Growth counted, self-limited or not, at any temperature that the paper tried, unless one foreign solid stayed favoured. The figures are rev-vdW-DF2's. Its new cases are too few for a pass. Of 6 processes that grew the metal, it grew it in 3, but all of those are just old cases with one more dose. In 6 that grew an oxide or a nitride, it grew no metal, but nothing else either. For 7 precursors, its temperatures of decomposition were a mean 219 K from the published ones (42% of the absolute temperature; +162 K with its sign), or 120 K (23%; +40 K) if their carbon can become graphite, against 85 K for guessing their median. Many of the published ones are only upper bounds, and one is disputed. On the old cases, which are no test of the changes, it grew the metal in 19 of the 24 that did (RPBE in 4, and rev-vdW-DF2 in 2 if every adsorbate crowds every other), and wrongly in 3 of the 11 that didn't. It was off by 78 K (16%; +58 K) in 18 lowest reported temperatures of growth, against 47 K for guessing, and by 267 K (50%; +255 K) in 8 of decomposition, or 126 K (24%; +37 K) with graphite, against 86 K. Temperatures outside 50 to 650 °C count as those ends, and without graphite 9 of the 15 precursors didn't decompose below 650 °C. Most of the processes that grew the metal burn the ligands of Ru, Rh or Ir, and none confirms the model's growth from a chloride, or of a silicide or an aluminide. The model also missed our pass mark on published processes for Co, Cu, Ni, Pt, W and four nitrides, with no silicide or aluminide among them. They were listed beforehand, but the model was then changed after runs on closely related cycles, and a few weren't calculated. In rev-vdW-DF2 it grew the metal in 13 of 15 that did (7 if every adsorbate crowds every other, and 4 in RPBE), though two of those were only a Cu precursor's own decomposition. The count stayed at 13 until more of nitrogen's steps were added, which made it 14, but that came after these results had been seen, so the gain is no test. It grew the metal in just 2 of 12 more that had been set aside as poorer tests. It grew a conducting nitride in 2 of 10 that did, and only from 450 °C. Of 28 that gave an oxide, another nitride or nothing, it wrongly grew the conductor in 11 (4 with that crowding), and nothing in 14. With O₂ or O₃ as the only co-reactant, all 12 processes of Co, Cu, Ni and W really gave oxides, but it gave the metal in 7. It was off by a mean 122 K (23% of the absolute temperature; +89 K with its sign) in 11 lowest reported temperatures of growth, most of all on the nitrides, against 79 K for guessing their median. In 11 temperatures of decomposition, many only bounds and none on Cu or Ni, it was off by 264 K (51%; +264 K), or 135 K (26%; +84 K) with graphite, against 66 K. Those figures count as 650 °C the 2 that didn't grow below that, and the 7 that didn't decompose (1 with graphite)."], "members": [{"member": "Ru(0001)", "note": "None up to 923 K in RPBE. Perhaps lower in rev-vdW-DF2, r²SCAN+rVV10 and optB88-vdW. The precursor's carbon has no sink in the model's main runs, so any that stays shuts the face, and limits the growth by assumption. A lack of deposition by the precursor alone, or a window's upper end, is therefore no sign that it's stable. In the other limit, if its carbon can also become graphite with no barrier, which may be too easy, the precursor alone first goes on depositing at 225 °C in rev-vdW-DF2. Only bare C atoms and chains become graphite, so any other fragments can jam the face, and delay that by over 100 K.", "rev-vdW-DF2": 323.0, "r²SCAN+rVV10": 323.0, "optB88-vdW": 323.0}, {"member": "Ru(10-11)", "note": "None up to 923 K in RPBE. Perhaps lower in rev-vdW-DF2, r²SCAN+rVV10 and optB88-vdW. The precursor's carbon has no sink in the model's main runs, so any that stays shuts the face, and limits the growth by assumption. A lack of deposition by the precursor alone, or a window's upper end, is therefore no sign that it's stable. In the other limit, if its carbon can also become graphite with no barrier, which may be too easy, the precursor alone first goes on depositing at 350 °C in rev-vdW-DF2. Only bare C atoms and chains become graphite, so any other fragments can jam the face, and delay that by over 100 K.", "rev-vdW-DF2": 323.0, "r²SCAN+rVV10": 323.0, "optB88-vdW": 323.0}, {"member": "Ru(10-15)", "note": "Perhaps lower in rev-vdW-DF2, r²SCAN+rVV10, optB88-vdW and RPBE. At 200 °C in r²SCAN+rVV10 the deposit rises in step with the precursor's dose, though the precursor alone deposits almost nothing. That run has only the shared steps, and may crowd the precursor's own O, N or Si differently, so either result may be false. In the model all sites are alike, and each fragment and top has the best place that was found, so on this face every site can act as the step's edge, and the terraces have no paths of their own. As the precursor lands, a ligand already lets go of much of its hold on the metal, so its binding includes that, and its first barriers aren't those of the whole molecule. Whether a search finds such a form is partly chance, and can make similar precursors' binding differ by over 2 eV. The precursor's carbon has no sink in the model's main runs, so any that stays shuts the face, and limits the growth by assumption. A lack of deposition by the precursor alone, or a window's upper end, is therefore no sign that it's stable. In the other limit, if its carbon can also become graphite with no barrier, which may be too easy, the precursor alone first goes on depositing at 275 °C in rev-vdW-DF2. Only bare C atoms and chains become graphite, so any other fragments can jam the face, and delay that by over 100 K.", "rev-vdW-DF2": 323.0, "r²SCAN+rVV10": 323.0, "optB88-vdW": 323.0, "RPBE": 323.0}], "agreement": {"margin": 25.0, "all methods but RPBE": {"on_each_member's_sign": {"agree": 3, "disagree": 0}, "on_each_pair's_order": {"agree": 0, "disagree": 0, "too_close_to_tell": 3}}, "all methods": {"on_each_member's_sign": {"agree": 3, "disagree": 0}, "on_each_pair's_order": {"agree": 0, "disagree": 0, "too_close_to_tell": 3}}, "r²SCAN+rVV10 against rev-vdW-DF2": {"on_each_member's_sign": {"agree": 3, "disagree": 0}, "on_each_pair's_order": {"agree": 0, "disagree": 0, "too_close_to_tell": 3}, "mean_difference": 0.0, "mean_absolute_difference_as_percent_of_the_mean_size": 0.0, "mean_absolute_difference_in_changes_between_members_as_percent_of_their_mean_size": null}, "optB88-vdW against rev-vdW-DF2": {"on_each_member's_sign": {"agree": 3, "disagree": 0}, "on_each_pair's_order": {"agree": 0, "disagree": 0, "too_close_to_tell": 3}, "mean_difference": 0.0, "mean_absolute_difference_as_percent_of_the_mean_size": 0.0, "mean_absolute_difference_in_changes_between_members_as_percent_of_their_mean_size": null}}}, {"quantity": "the lowest temperature at which the precursor by itself goes on depositing if its carbon can also become graphite with no barrier, in K", "methods_and_checks": ["Our own mean-field simulations of thermal ALD on one face of the film, every 25 °C from 50 to 650 °C, with rate constants from plane-wave DFT: rev-vdW-DF2's structures and vibrations, and each functional's single points. Doses are 10 Pa of the precursor for 2 s and 100 Pa of each co-reactant for 10 s. optB88-vdW is close kin to rev-vdW-DF2, and RPBE has no dispersion, which can give a molecule a false barrier to landing. The model has only the film's own surface and buries free carbon only where a quantity says so, so it can miss the decomposition that ends a real window. It assumes that by-products never return, so that an uphill cycle can run, that a dose of Si or B limits itself, and that just one layer of a compound film can react in a cycle, and mixes freely. It also assumes that H and a co-reactant's own species don't crowd the precursor's, though in DFT's layers they do. Many windows rest on that, so a note gives rev-vdW-DF2's value with shared crowding where it differs. Each cycle has its own list of steps, whose choice can change a carbon-bearing precursor's growth hundreds of times, and decide whether there is any. A full layer can jam, since a step's products need their whole size in it, which can give a false lack of growth. Growth can be very sensitive to those sizes: making one residue 7% smaller cut one cycle's a hundredfold, and giving fragments that differ only in H their own sizes, in place of one, moved some onsets by over 200 K, in several functionals alike. Growth counts as the film's where it's near its composition, the precursor doesn't go on depositing with its residues, and no one foreign solid stays favoured, with over one atom a nm² of its foreign elements on the face, through all the doses (in unlimited growth, the precursor's) of the last cycle, or of most of the last ones where they swing. One usually is after some dose, so a real film may be impure. Growth doesn't count as self-limited where a longer dose of the precursor, or of a co-reactant with Al or Zn, was found to raise the deposit steeply, to several layers. All four functionals put every checked deposition from a halide, a carbonyl or RuO4 too far uphill, by about half of its enthalpy's mean size, so a lack of growth, or etching, may be false even where they agree. This model missed our pass mark against published processes (70% of each outcome right, and temperatures within 50 K, better than guessing their median and 75% in order). So did an earlier version, whose cases guided its changes. It ran at its own doses, on flat faces, and is fitted to no case, but wasn't built blind to any. Growth counted, self-limited or not, at any temperature that the paper tried, unless one foreign solid stayed favoured. The figures are rev-vdW-DF2's. Its new cases are too few for a pass. Of 6 processes that grew the metal, it grew it in 3, but all of those are just old cases with one more dose. In 6 that grew an oxide or a nitride, it grew no metal, but nothing else either. For 7 precursors, its temperatures of decomposition were a mean 219 K from the published ones (42% of the absolute temperature; +162 K with its sign), or 120 K (23%; +40 K) if their carbon can become graphite, against 85 K for guessing their median. Many of the published ones are only upper bounds, and one is disputed. On the old cases, which are no test of the changes, it grew the metal in 19 of the 24 that did (RPBE in 4, and rev-vdW-DF2 in 2 if every adsorbate crowds every other), and wrongly in 3 of the 11 that didn't. It was off by 78 K (16%; +58 K) in 18 lowest reported temperatures of growth, against 47 K for guessing, and by 267 K (50%; +255 K) in 8 of decomposition, or 126 K (24%; +37 K) with graphite, against 86 K. Temperatures outside 50 to 650 °C count as those ends, and without graphite 9 of the 15 precursors didn't decompose below 650 °C. Most of the processes that grew the metal burn the ligands of Ru, Rh or Ir, and none confirms the model's growth from a chloride, or of a silicide or an aluminide. The model also missed our pass mark on published processes for Co, Cu, Ni, Pt, W and four nitrides, with no silicide or aluminide among them. They were listed beforehand, but the model was then changed after runs on closely related cycles, and a few weren't calculated. In rev-vdW-DF2 it grew the metal in 13 of 15 that did (7 if every adsorbate crowds every other, and 4 in RPBE), though two of those were only a Cu precursor's own decomposition. The count stayed at 13 until more of nitrogen's steps were added, which made it 14, but that came after these results had been seen, so the gain is no test. It grew the metal in just 2 of 12 more that had been set aside as poorer tests. It grew a conducting nitride in 2 of 10 that did, and only from 450 °C. Of 28 that gave an oxide, another nitride or nothing, it wrongly grew the conductor in 11 (4 with that crowding), and nothing in 14. With O₂ or O₃ as the only co-reactant, all 12 processes of Co, Cu, Ni and W really gave oxides, but it gave the metal in 7. It was off by a mean 122 K (23% of the absolute temperature; +89 K with its sign) in 11 lowest reported temperatures of growth, most of all on the nitrides, against 79 K for guessing their median. In 11 temperatures of decomposition, many only bounds and none on Cu or Ni, it was off by 264 K (51%; +264 K), or 135 K (26%; +84 K) with graphite, against 66 K. Those figures count as 650 °C the 2 that didn't grow below that, and the 7 that didn't decompose (1 with graphite)."], "members": [{"member": "Ru(0001)", "note": "No temperature can be given in RPBE. With shared crowding, 523 K. The precursor's carbon has no sink in the model's main runs, so any that stays shuts the face, and limits the growth by assumption. A lack of deposition by the precursor alone, or a window's upper end, is therefore no sign that it's stable. In the other limit, if its carbon can also become graphite with no barrier, which may be too easy, the precursor alone first goes on depositing at 225 °C in rev-vdW-DF2. Only bare C atoms and chains become graphite, so any other fragments can jam the face, and delay that by over 100 K.", "rev-vdW-DF2": 498.0, "r²SCAN+rVV10": 548.0, "optB88-vdW": 498.0}, {"member": "Ru(10-11)", "note": "No temperature can be given in RPBE. The precursor's carbon has no sink in the model's main runs, so any that stays shuts the face, and limits the growth by assumption. A lack of deposition by the precursor alone, or a window's upper end, is therefore no sign that it's stable. In the other limit, if its carbon can also become graphite with no barrier, which may be too easy, the precursor alone first goes on depositing at 350 °C in rev-vdW-DF2. Only bare C atoms and chains become graphite, so any other fragments can jam the face, and delay that by over 100 K.", "rev-vdW-DF2": 623.0, "r²SCAN+rVV10": 673.0}, {"member": "Ru(10-15)", "note": "At 200 °C in r²SCAN+rVV10 the deposit rises in step with the precursor's dose, though the precursor alone deposits almost nothing. That run has only the shared steps, and may crowd the precursor's own O, N or Si differently, so either result may be false. In the model all sites are alike, and each fragment and top has the best place that was found, so on this face every site can act as the step's edge, and the terraces have no paths of their own. As the precursor lands, a ligand already lets go of much of its hold on the metal, so its binding includes that, and its first barriers aren't those of the whole molecule. Whether a search finds such a form is partly chance, and can make similar precursors' binding differ by over 2 eV. The precursor's carbon has no sink in the model's main runs, so any that stays shuts the face, and limits the growth by assumption. A lack of deposition by the precursor alone, or a window's upper end, is therefore no sign that it's stable. In the other limit, if its carbon can also become graphite with no barrier, which may be too easy, the precursor alone first goes on depositing at 275 °C in rev-vdW-DF2. Only bare C atoms and chains become graphite, so any other fragments can jam the face, and delay that by over 100 K.", "rev-vdW-DF2": 548.0, "optB88-vdW": 423.0, "RPBE": 473.0}]}, {"quantity": "the width of the film's window of self-limited growth up to 400 °C, in K (25 for each temperature in it)", "methods_and_checks": ["Our own mean-field simulations of thermal ALD on one face of the film, every 25 °C from 50 to 650 °C, with rate constants from plane-wave DFT: rev-vdW-DF2's structures and vibrations, and each functional's single points. Doses are 10 Pa of the precursor for 2 s and 100 Pa of each co-reactant for 10 s. optB88-vdW is close kin to rev-vdW-DF2, and RPBE has no dispersion, which can give a molecule a false barrier to landing. The model has only the film's own surface and buries free carbon only where a quantity says so, so it can miss the decomposition that ends a real window. It assumes that by-products never return, so that an uphill cycle can run, that a dose of Si or B limits itself, and that just one layer of a compound film can react in a cycle, and mixes freely. It also assumes that H and a co-reactant's own species don't crowd the precursor's, though in DFT's layers they do. Many windows rest on that, so a note gives rev-vdW-DF2's value with shared crowding where it differs. Each cycle has its own list of steps, whose choice can change a carbon-bearing precursor's growth hundreds of times, and decide whether there is any. A full layer can jam, since a step's products need their whole size in it, which can give a false lack of growth. Growth can be very sensitive to those sizes: making one residue 7% smaller cut one cycle's a hundredfold, and giving fragments that differ only in H their own sizes, in place of one, moved some onsets by over 200 K, in several functionals alike. Growth counts as the film's where it's near its composition, the precursor doesn't go on depositing with its residues, and no one foreign solid stays favoured, with over one atom a nm² of its foreign elements on the face, through all the doses (in unlimited growth, the precursor's) of the last cycle, or of most of the last ones where they swing. One usually is after some dose, so a real film may be impure. Growth doesn't count as self-limited where a longer dose of the precursor, or of a co-reactant with Al or Zn, was found to raise the deposit steeply, to several layers. All four functionals put every checked deposition from a halide, a carbonyl or RuO4 too far uphill, by about half of its enthalpy's mean size, so a lack of growth, or etching, may be false even where they agree. This model missed our pass mark against published processes (70% of each outcome right, and temperatures within 50 K, better than guessing their median and 75% in order). So did an earlier version, whose cases guided its changes. It ran at its own doses, on flat faces, and is fitted to no case, but wasn't built blind to any. Growth counted, self-limited or not, at any temperature that the paper tried, unless one foreign solid stayed favoured. The figures are rev-vdW-DF2's. Its new cases are too few for a pass. Of 6 processes that grew the metal, it grew it in 3, but all of those are just old cases with one more dose. In 6 that grew an oxide or a nitride, it grew no metal, but nothing else either. For 7 precursors, its temperatures of decomposition were a mean 219 K from the published ones (42% of the absolute temperature; +162 K with its sign), or 120 K (23%; +40 K) if their carbon can become graphite, against 85 K for guessing their median. Many of the published ones are only upper bounds, and one is disputed. On the old cases, which are no test of the changes, it grew the metal in 19 of the 24 that did (RPBE in 4, and rev-vdW-DF2 in 2 if every adsorbate crowds every other), and wrongly in 3 of the 11 that didn't. It was off by 78 K (16%; +58 K) in 18 lowest reported temperatures of growth, against 47 K for guessing, and by 267 K (50%; +255 K) in 8 of decomposition, or 126 K (24%; +37 K) with graphite, against 86 K. Temperatures outside 50 to 650 °C count as those ends, and without graphite 9 of the 15 precursors didn't decompose below 650 °C. Most of the processes that grew the metal burn the ligands of Ru, Rh or Ir, and none confirms the model's growth from a chloride, or of a silicide or an aluminide. The model also missed our pass mark on published processes for Co, Cu, Ni, Pt, W and four nitrides, with no silicide or aluminide among them. They were listed beforehand, but the model was then changed after runs on closely related cycles, and a few weren't calculated. In rev-vdW-DF2 it grew the metal in 13 of 15 that did (7 if every adsorbate crowds every other, and 4 in RPBE), though two of those were only a Cu precursor's own decomposition. The count stayed at 13 until more of nitrogen's steps were added, which made it 14, but that came after these results had been seen, so the gain is no test. It grew the metal in just 2 of 12 more that had been set aside as poorer tests. It grew a conducting nitride in 2 of 10 that did, and only from 450 °C. Of 28 that gave an oxide, another nitride or nothing, it wrongly grew the conductor in 11 (4 with that crowding), and nothing in 14. With O₂ or O₃ as the only co-reactant, all 12 processes of Co, Cu, Ni and W really gave oxides, but it gave the metal in 7. It was off by a mean 122 K (23% of the absolute temperature; +89 K with its sign) in 11 lowest reported temperatures of growth, most of all on the nitrides, against 79 K for guessing their median. In 11 temperatures of decomposition, many only bounds and none on Cu or Ni, it was off by 264 K (51%; +264 K), or 135 K (26%; +84 K) with graphite, against 66 K. Those figures count as 650 °C the 2 that didn't grow below that, and the 7 that didn't decompose (1 with graphite)."], "members": [{"member": "Ru(0001)", "note": "With shared crowding, 25 K. The precursor's carbon has no sink in the model's main runs, so any that stays shuts the face, and limits the growth by assumption. A lack of deposition by the precursor alone, or a window's upper end, is therefore no sign that it's stable. In the other limit, if its carbon can also become graphite with no barrier, which may be too easy, the precursor alone first goes on depositing at 225 °C in rev-vdW-DF2. Only bare C atoms and chains become graphite, so any other fragments can jam the face, and delay that by over 100 K.", "rev-vdW-DF2": 0.0, "r²SCAN+rVV10": 0.0, "RPBE": 0.0}, {"member": "Ru(10-11)", "note": "The precursor's carbon has no sink in the model's main runs, so any that stays shuts the face, and limits the growth by assumption. A lack of deposition by the precursor alone, or a window's upper end, is therefore no sign that it's stable. In the other limit, if its carbon can also become graphite with no barrier, which may be too easy, the precursor alone first goes on depositing at 350 °C in rev-vdW-DF2. Only bare C atoms and chains become graphite, so any other fragments can jam the face, and delay that by over 100 K.", "rev-vdW-DF2": 0.0, "r²SCAN+rVV10": 0.0, "RPBE": 0.0}, {"member": "Ru(10-15)", "note": "At 50 °C rev-vdW-DF2 favours solid C after Ru(PhEt)(chd), by 0.25 eV an atom. The model keeps such atoms on top, for another dose to remove, so a real film may be less pure, or that solid. At 200 °C in r²SCAN+rVV10 the deposit rises in step with the precursor's dose, though the precursor alone deposits almost nothing. That run has only the shared steps, and may crowd the precursor's own O, N or Si differently, so either result may be false. In the model all sites are alike, and each fragment and top has the best place that was found, so on this face every site can act as the step's edge, and the terraces have no paths of their own. As the precursor lands, a ligand already lets go of much of its hold on the metal, so its binding includes that, and its first barriers aren't those of the whole molecule. Whether a search finds such a form is partly chance, and can make similar precursors' binding differ by over 2 eV. The precursor's carbon has no sink in the model's main runs, so any that stays shuts the face, and limits the growth by assumption. A lack of deposition by the precursor alone, or a window's upper end, is therefore no sign that it's stable. In the other limit, if its carbon can also become graphite with no barrier, which may be too easy, the precursor alone first goes on depositing at 275 °C in rev-vdW-DF2. Only bare C atoms and chains become graphite, so any other fragments can jam the face, and delay that by over 100 K. Only thresholds tell the two apart, so it may still rise in step with the dose.", "rev-vdW-DF2": 25.0, "r²SCAN+rVV10": 150.0}]}]}